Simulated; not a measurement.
{"step": "RuO4* → RuO3* + O*", "face": "Ru(10-15)", "method": "r²SCAN+rVV10 single points in two plane-wave PAW programs, our DFT code and VASP 6.6.1 (at 600 eV, mostly on its GW or hard potentials, with real-space projectors and from a rough start in RPBE), on a saddle and the minima on its two sides, as rev-vdW-DF2 made them from a learned potential's path. They share the slab of 80 atoms, the k-mesh and the smearing. Both values are without spin, so that they can be compared. rev-vdW-DF2 found no moment at the saddle, though r²SCAN may have a lower, magnetic state. The minima needn't be the lowest states of the reactants and products, and a star marks what is adsorbed. This tests the programs, and says nothing of the functional's own error.", "bonded": {"before": "Ru to 5 Ru; O to 2 Ru (×2); O to 1 Ru (×2)", "top": "Ru to 5 Ru; O to 2 Ru (×2); O to 1 Ru (×2)", "after": "Ru to 5 Ru; O to 2 Ru; O to 3 Ru; O to 1 Ru (×2)"}, "top_above_the_minimum_before_it_eV": {"our DFT code": 0.103, "VASP": 0.103, "difference": "0.000 eV, 0.0% of their mean size"}, "top_above_the_minimum_after_it_eV": {"our DFT code": 0.189, "VASP": 0.19, "difference": "0.001 eV, 0.5% of their mean size"}, "run_times": ["r²SCAN+rVV10 single point on a slab in our DFT code, with a search for lower electronic states, 3 runs (85 atoms): 167 to 545 s each on 16 vCPUs (AMD EPYC, Intel Xeon)."]}